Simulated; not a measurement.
{"series": "Pairs of Pt on a site of Si with a defect on a site of Si in silicon, at the charge +1", "what_changes": "the partner", "about": "These values are gathered from the members' own records, and the series may have further members that aren't given here. A pair of members is compared in the methods that have both. The methods disagree on it if two put it in opposite orders, each by more than any stated margin, and it's otherwise too close to tell if one is within that margin. Signs are counted likewise. A percentage is null where the mean size is within the margin. Agreement between methods doesn't show that they're right.", "quantities": [{"quantity": "the relaxation volume with the Fermi level tied to the conduction band's edge, in Å³", "methods_and_checks": ["Plane-wave PAW DFT, from supercells' stresses, with each method on its own lattice. Against measurements, and as a share of their mean size, HSE06 missed the volumes of 12 dopants in Si, Ge, GaAs and diamond by 20% on average, the pressure shifts of 16 levels in Si, Ge, GaAs and InP by 19%, and the traceless dipoles of 6 defects in Si and diamond by 26%, with every clear sign right. Most of those levels' shifts are largely the band's own. No other host was checked, and so no oxide or nitride."], "members": [{"member": "Al on a site of Si", "HSE06": 0.7, "DD-r²SCAN": 0.8, "r²SCAN": 0.8}, {"member": "As on a site of Si", "HSE06": -2.8, "DD-r²SCAN": -2.6, "r²SCAN": -2.3}, {"member": "B on a site of Si", "HSE06": -22.1, "DD-r²SCAN": -21.7, "r²SCAN": -21.8}, {"member": "Bi on a site of Si", "HSE06": 10.9, "DD-r²SCAN": 11.5, "r²SCAN": 12.0}, {"member": "Ga on a site of Si", "HSE06": -0.7, "DD-r²SCAN": -1.1, "r²SCAN": -1.1}, {"member": "In on a site of Si", "HSE06": 7.5, "DD-r²SCAN": 7.4, "r²SCAN": 7.5}, {"member": "N on a site of Si", "HSE06": -30.9, "DD-r²SCAN": -30.0, "r²SCAN": -29.8}, {"member": "S on a site of Si", "HSE06": -7.1, "DD-r²SCAN": -6.7, "r²SCAN": -6.6}, {"member": "Sb on a site of Si", "HSE06": 6.9, "DD-r²SCAN": 7.4, "r²SCAN": 7.7}, {"member": "Se on a site of Si", "HSE06": -0.5, "DD-r²SCAN": -0.1, "r²SCAN": 0.1}, {"member": "Sn on a site of Si", "HSE06": 7.5, "DD-r²SCAN": 7.6, "r²SCAN": 7.8}, {"member": "Te on a site of Si", "HSE06": 8.3, "DD-r²SCAN": 8.8, "r²SCAN": 9.1}], "agreement": {"margin": 0.7, "all methods": {"on_each_member's_sign": {"agree": 9, "disagree": 0, "too_close_to_tell": 3}, "on_each_pair's_order": {"agree": 61, "disagree": 0, "too_close_to_tell": 5}}, "DD-r²SCAN against HSE06": {"on_each_member's_sign": {"agree": 9, "disagree": 0, "too_close_to_tell": 3}, "on_each_pair's_order": {"agree": 62, "disagree": 0, "too_close_to_tell": 4}, "mean_difference": 0.3, "mean_absolute_difference_as_percent_of_the_mean_size": 4.3, "mean_absolute_difference_in_changes_between_members_as_percent_of_their_mean_size": 2.9}, "r²SCAN against HSE06": {"on_each_member's_sign": {"agree": 9, "disagree": 0, "too_close_to_tell": 3}, "on_each_pair's_order": {"agree": 61, "disagree": 0, "too_close_to_tell": 5}, "mean_difference": 0.475, "mean_absolute_difference_as_percent_of_the_mean_size": 6.1, "mean_absolute_difference_in_changes_between_members_as_percent_of_their_mean_size": 3.8}}}]}